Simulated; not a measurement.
{"formula": "BaSc2Pd9", "space_group": "R-3m", "property": "orbital make-up of the electronic states", "method": {"name": "r²SCAN, with Löwdin's projections of the states", "program": "our DFT code", "known_error": "In our tests on 61 crystals, our DFT code and VASP agreed within 0.05 eV on a centre and 1 point on a share nine times in ten, but another choice of orbitals often changes a share by 10 to 60% of itself, and typically moves a centre by 0.1 eV, or by 0.3 for an early metal's d and 0.7 for a metal's p."}, "notes": ["Our DFT code projects the states on free atoms' orbitals, made orthogonal by Löwdin's method, and our own script averages over energy, so counts and shares are approximate.", "A shell's centre is the mean energy of the middle 80% of its filled states, over all its element's atoms, and its marks are the means around their 10% and 90% points. Its count includes its share of the bonds, so a formally empty shell has one too.", "Energies are from the Fermi level, and states are counted down to −12 eV, or −17 for Ba 5p and Sc 3d. A shell may have gaps between its marks, so its centre is a mean and needn't be a level. Weight in a distant band can pull a mark far out, and the centre too.", "Densities of states are of both spins, and are converged to about 5%, except beside narrow peaks and in dips. Those at the Fermi level are averaged over about 0.1 eV, so beside a steep edge they take in its tail.", "The rest of the states lies in shells that aren't named, such as most elements' outer s, or in no orbital, as between the atoms. Most metals' empty p shells aren't projected on, so their neighbours' counts and shares take in part of that weight.", "The empty d shell of Ba is projected on for the shares, and not for the counts.", "The d shells of Ba and Sc are wide enough to take in part of the neighbours' states, so their weight in the filled states and at the Fermi level can be too high.", "These states are calculated without spin–orbit coupling, which would split Ba 5p."], "structure": {"cell": {"a": 5.361, "c": 26.248}, "sites": [["Ba", "3a", 0, 0, 0], ["Sc", "6c", 0, 0, 0.144], ["Pd", "3b", 0, 0, 0.5], ["Pd", "6c", 0, 0, 0.3334], ["Pd", "18h", 0.1637, 0.8363, 0.2446]], "relaxed_in": "r²SCAN", "starting_structure": "a guess, made by putting other elements into a known structure and scaling its cell"}, "values": {"filled_shells": {"Ba 5p": {"electrons_per_atom": 5.9, "centre_eV": -12.95, "lower_mark_eV": -13.0, "upper_mark_eV": -11.4}, "Sc 3d": {"electrons_per_atom": 1.6, "centre_eV": -2.51, "lower_mark_eV": -4.4, "upper_mark_eV": -0.6}, "Pd 4d": {"electrons_per_atom": 9.4, "centre_eV": -2.78, "lower_mark_eV": -4.6, "upper_mark_eV": -1.0}}, "states_at_the_fermi_level_per_eV_per_atom": 0.72, "mean_states_per_eV_per_atom_in_ranges_from_the_fermi_level": {"−1.5 to 0 eV": 1.09, "−0.3 to 0 eV": 0.75, "0 to 0.3 eV": 0.58, "0 to 1.5 eV": 0.78}, "shares_at_the_fermi_level_percent": {"Pd 4d": 67, "Sc 3d": 10, "Ba 5d": 4, "the rest": 18}, "states_at_the_fermi_level_per_eV_per_atom_of_its_element": {"Ba 5d": 0.36, "Sc 3d": 0.45, "Pd 4d": 0.65}}, "ground_state": {"method": "r²SCAN", "program": "our DFT code", "energy_above_hull_meV_per_atom": 189, "magnetic_order": "none"}, "notes_on_the_results": {"notes": ["Within 1.5 eV of the Fermi level the density of states, per eV and atom and averaged over about 0.1 eV, is highest (2.01) at −1.30 eV. Within 1.5 eV of the Fermi level it is lowest (0.40) at +0.60 eV."]}, "run_times": {"this_property": ["Our DFT code, r²SCAN single point with density of states, 2 runs (12 atoms, 8×8×8 k-mesh, 14×14×14 k-mesh for the density of states): 36 to 77 s each on 16 vCPUs.", "Of these, the runs added for the analysis of the shells (methods run: r²SCAN) used 9.6 vCPU-minutes.", "Of these, the runs added for the analysis of the Fermi level (methods run: r²SCAN) used 21 vCPU-minutes.", "A calculation may also rest on runs that weren't added for it."]}}